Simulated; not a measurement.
{"formula": "Mn3Pd12Si", "space_group": "P4/mmm", "property": "plasma frequency and Fermi velocity", "method": {"name": "r²SCAN", "program": "The DFT code and BoltzTraP2 26.3.1", "known_error": "In our tests on 28 metals, its plasma frequencies missed the measured ones by 13% in the median and were mostly too high, most of all in the magnets Fe and FeSn, at 1.7 and 2.6 times the measured."}, "notes": ["BoltzTraP2 interpolated the bands from 3876 irreducible k-points. The sums over the Fermi surface are at 300 K, without spin–orbit coupling. The plasma frequency is Drude's, unscreened. All electrons are taken to have one mean free path λ, which isn't calculated. Correlations that make electrons heavier are left out.", "These are the figures of the magnetic order that is given, and can change much with that order.", "The remaining notes are on the crystal's structure and ground state.", "r²SCAN can give a metal moments that are too large, or that the real one lacks, and can choose the wrong order."], "caution": "The crystal's structure or ground state is in some doubt; see the notes after the results.", "structure": {"cell": {"a": 3.905, "c": 15.399}, "sites": [["Mn", "1a", 0, 0, 0], ["Mn", "2g", 0, 0, 0.2525], ["Pd", "1c", 0.5, 0.5, 0], ["Pd", "1d", 0.5, 0.5, 0.5], ["Pd", "2h", 0.5, 0.5, 0.2536], ["Pd", "4i", 0, 0.5, 0.1264], ["Pd", "4i", 0, 0.5, 0.3813], ["Si", "1b", 0, 0, 0.5]], "relaxed_in": "r²SCAN", "starting_structure": "a guess, made by putting other elements into a known structure and scaling its cell"}, "values": {"plasma_frequency_eV": 4.18, "rms_fermi_velocity_1e5_m_per_s": 3.48, "resistivity_times_mean_free_path_1e-16_ohm_m2": 11.7, "lowest_plasma_frequency_eV": 3.94, "highest_plasma_frequency_eV": 4.3, "resistivity_times_mean_free_path_along_best_axis_1e-16_ohm_m2": 11.3, "resistivity_times_mean_free_path_along_worst_axis_1e-16_ohm_m2": 12.6, "spin_polarisation_of_current_percent": 14}, "ground_state": {"method": "r²SCAN", "program": "dft", "energy_above_hull_meV_per_atom": 61, "magnetic_order": "ferromagnetic", "kind_of_order_is_decided_in_this_method": false}, "notes_on_the_results": {"notes": ["The plasma frequency is 4.30 eV in the ab plane and 3.94 along c, with a root mean square of 4.18.", "The resistivity times λ is 11.3 × 10⁻¹⁶ Ω m² in the ab plane and 12.6 along c, with a harmonic mean of 11.7.", "The mean plasma frequency is 3.16 eV for the majority spin and 2.74 eV for the minority spin, which add in squares. In these sums the two spins have 0.32 and 0.49 states per eV and atom, with root-mean-square velocities of 4.21 and 2.93 × 10⁵ m/s. With one relaxation time, the current's spin polarisation is 14%, in favour of the majority spin.", "The remaining notes are on the crystal's structure and ground state.", "The magnetic order is undecided, since the lowest states are too close to rank with confidence."]}, "run_times": {"this_property": ["r²SCAN single point with band energies, 37 runs (16 atoms, 1,152 k-points, spin-polarised): from 34 s (bands at 44 k-points) to 1.9 min (bands at 225 k-points) on 16 vCPUs, summing to 38 min.", "BoltzTraP2, band interpolation and Boltzmann transport, 5 runs (16 atoms): from 6 s (25 bands, 44 irreducible k-points) to 28 s (25 bands, 1,467 irreducible k-points) on 4 vCPUs (Intel Xeon), summing to 65 s.", "BoltzTraP2, band interpolation and Boltzmann transport (16 atoms, 25 bands, 3,876 irreducible k-points): 79 s on 32 vCPUs (AMD EPYC).", "Together these used 11 vCPU-hours."]}}